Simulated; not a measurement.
{"series": "Adsorption of light diatomic gases on amorphous InGaZnO₄ with 6.9 OH per nm²", "what_changes": "the molecule", "about": "These values are gathered from the members' own records, and the series may have further members that aren't given here. A pair of members is compared in the methods that have both. The methods disagree on it if two put it in opposite orders, each by more than any stated margin, and it's otherwise too close to tell if one is within that margin. Signs are counted likewise. A percentage is null where the mean size is within the margin. Agreement between methods doesn't show that they're right.", "quantities": [{"quantity": "adsorption energy, in eV", "methods_and_checks": ["Plane-wave PAW DFT, with one adsorbate in a periodic slab's cell. A learned potential proposed the poses, r²SCAN+rVV10 relaxed the best, and the other functionals took its lowest structure, which they relaxed again on metals and left as it was elsewhere, so another form may be lower in them. Each value is for the lowest structure found in which the adsorbate stays whole, counted from the clean slab and the free adsorbate, and is negative for binding. A member that reacted in every start, or in effect in its lowest structure, is missing. Reactions weren't searched for and no barrier was calculated, so a member with no remark on a lower product may be only metastable too. Members can also differ in their cell, as each one's coverage shows, and unlike surfaces in their slab's thickness and in how fully they're ended."], "members": [{"member": "H2", "note": "0.9 per nm²; no bond to the surface, reaching below the outermost atoms; counted from a metastable form of the clean slab; its class is unchecked against measurements", "r²SCAN+rVV10": -0.14, "rev-vdW-DF2": -0.11, "RPBE-D3": -0.14, "HSE06-D3": -0.15, "ωB97M-V": -0.15}, {"member": "N2", "note": "0.9 per nm²; hydrogen-bonded; counted from a metastable form of the clean slab; its class is unchecked against measurements", "r²SCAN+rVV10": -0.23, "rev-vdW-DF2": -0.19, "RPBE-D3": -0.19, "HSE06-D3": -0.24, "ωB97M-V": -0.21}, {"member": "CO", "note": "0.9 per nm²; C bonded to the surface's O at 1.36 Å, with 1 Ga–O bond of the slab opened, reaching below the outermost atoms; counted from a metastable form of the clean slab; the search also met a lower product of a reaction, at -0.54 eV in r²SCAN+rVV10; its class is unchecked against measurements", "r²SCAN+rVV10": -0.48, "rev-vdW-DF2": -0.42, "RPBE-D3": -0.23, "HSE06-D3": -0.45, "ωB97M-V": -0.12}, {"member": "NO", "note": "0.9 per nm²; no bond to the surface, reaching below the outermost atoms; counted from a metastable form of the clean slab; its class is unchecked against measurements", "r²SCAN+rVV10": -0.43, "rev-vdW-DF2": -0.32, "RPBE-D3": -0.27, "HSE06-D3": -0.25, "ωB97M-V": -0.3}, {"member": "O2", "note": "0.9 per nm²; hydrogen-bonded, reaching below the outermost atoms; counted from a metastable form of the clean slab; its class is unchecked against measurements", "r²SCAN+rVV10": -0.24, "rev-vdW-DF2": -0.14, "RPBE-D3": -0.13, "HSE06-D3": -0.11, "ωB97M-V": -0.19}], "agreement": {"margin": 0.05, "all methods": {"on_each_member's_sign": {"agree": 5, "disagree": 0}, "on_each_pair's_order": {"agree": 2, "disagree": 3, "too_close_to_tell": 5}}, "rev-vdW-DF2 against r²SCAN+rVV10": {"on_each_member's_sign": {"agree": 5, "disagree": 0}, "on_each_pair's_order": {"agree": 7, "disagree": 0, "too_close_to_tell": 3}, "mean_difference": 0.068, "mean_absolute_difference_as_percent_of_the_mean_size": 22.4, "mean_absolute_difference_in_changes_between_members_as_percent_of_their_mean_size": 25.0}, "RPBE-D3 against r²SCAN+rVV10": {"on_each_member's_sign": {"agree": 5, "disagree": 0}, "on_each_pair's_order": {"agree": 5, "disagree": 0, "too_close_to_tell": 5}, "mean_difference": 0.112, "mean_absolute_difference_as_percent_of_the_mean_size": 36.8, "mean_absolute_difference_in_changes_between_members_as_percent_of_their_mean_size": 70.5}, "HSE06-D3 against r²SCAN+rVV10": {"on_each_member's_sign": {"agree": 5, "disagree": 0}, "on_each_pair's_order": {"agree": 6, "disagree": 0, "too_close_to_tell": 4}, "mean_difference": 0.064, "mean_absolute_difference_as_percent_of_the_mean_size": 23.7, "mean_absolute_difference_in_changes_between_members_as_percent_of_their_mean_size": 59.1}, "ωB97M-V against r²SCAN+rVV10": {"on_each_member's_sign": {"agree": 5, "disagree": 0}, "on_each_pair's_order": {"agree": 4, "disagree": 2, "too_close_to_tell": 4}, "mean_difference": 0.11, "mean_absolute_difference_as_percent_of_the_mean_size": 37.5, "mean_absolute_difference_in_changes_between_members_as_percent_of_their_mean_size": 96.6}}}]}